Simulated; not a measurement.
{"material": "Fd-3m ZnAl₂S₄(110) on Fm-3m GeTe(110)", "family": "junctions of semiconductors and insulators", "design": {"substrate": "GeTe Fm-3m", "film": "ZnAl2S4", "fit": 1}, "method": "One abrupt interface between two stoichiometric slabs in vacuum, at 0 K, with the film strained to the substrate. Indices are on the axes of each space group's standard setting. Each crystal was relaxed beforehand in r²SCAN+rVV10 in VASP. The learned potential PET-MAD ranked its faces and endings, and with D3 chose the arrangement, and but for magnetic metals and some other magnets set the film's thinning and inner displacements and each slab's far face, which DFT holds as they are. r²SCAN+rVV10 in our DFT code (PAW, 480 eV, dipole correction) relaxed up to 6 Å on each side of the interface, and the same atoms of each slab alone, for up to three pairs of endings. The values are those of the pair with the highest work of separation less the cost of its two cuts, which is the potential's less what the bare slabs gain in DFT. Band edges are those of the unstrained bulk crystals in HSE06, plus any spin–orbit shift from r²SCAN in VASP, lined up by the atoms' potentials in each slab's middle, and followed to the interface along any field there.", "check_against_measurements": {"summary": "The valence offsets were compared with published measurements on 103 pairs, whatever face was measured, and the conduction offsets on 40, many of them derived from measured gaps. They were 0.91 and 0.93 eV off (root mean square). Half of the valence offsets were within 0.38 eV, but 19 missed by over 1 eV, and the worst by 3.9 eV. Sorted afterwards, those with a face that is said to be made neutral by a partly filled plane, or with a warning of a field, did no better than predicting no change, and those with a gap of over 6 eV were about 1.2 eV off. The work and the dipole are unchecked. About a fifth of the library was added after this comparison: most of its magnets, ordered alloys and semimetals, every crystal of over 24 atoms, and those with Pr, Nd or a noble gas.", "properties": {"valence offset": {"bar": "missed, with a mean error in a change of 0.92 eV, against a bar of 0.35 and 1.76 for predicting no change", "least_change_taken_as_resolved": "0.95 eV"}, "conduction offset": {"bar": "missed, with a mean error in a change of 0.70 eV, against a bar of 0.35 and 1.42 for predicting no change", "least_change_taken_as_resolved": "0.95 eV"}}}, "known_limit": "Our DFT code often warns that a k-mesh, which is shifted off Γ, lacks the crystal's symmetry. For 107 bulk crystals with that warning, the HSE06 gaps were within 0.1 eV of VASP's. Its effect on the slabs is untested.", "warnings": ["Spin–orbit coupling may close or invert GeTe's gap, which these edges don't allow for, so they may be out by a few tenths of an eV.", "Nothing tests how far the two crystals would react in time, or whether this interface could be grown. Other faces, endings or oxygen contents can give very different values."], "caution": "Some of these results are doubtful; see the notes after them.", "substrate": {"formula": "GeTe", "space_group": "Fm-3m", "lattice_lengths_A": [5.945, 5.945, 5.945], "face": "(110)", "cells_in_the_ending": 1, "outer_planes_before_relaxing": "GeTe, GeTe at 2.1 Å", "on_the_relaxed_bare_face": "each element's outermost atom lies at a depth of 0.0 Å for Te and 0.3 Å for Ge", "hse06_gap_eV": 0.28, "r2scan_rvv10_gap_without_spin_orbit_coupling_eV": 0.12, "spin_orbit_coupling_included": true, "bare_ionisation_energy_eV": 4.54, "bare_electron_affinity_eV": 4.26}, "film": {"formula": "ZnAl2S4", "space_group": "Fd-3m", "lattice_lengths_A": [9.982, 9.982, 9.982], "face": "(110)", "cells_in_the_ending": 1, "outer_planes_before_relaxing": "AlS₂, Zn₂Al₂S₄ at 1.9 Å (the cut goes through a plane of Al₂S₄, and leaves it partly filled, with AlS₂)", "on_the_relaxed_bare_face": "each element's outermost atom lies at a depth of 0.0 Å for S, 0.7 Å for Al and 1.7 Å for Zn", "note": "The lattice lengths are the unstrained crystal's, and the bare levels the strained film's.", "hse06_gap_eV": 3.41, "r2scan_rvv10_gap_without_spin_orbit_coupling_eV": 2.87, "spin_orbit_coupling_included": true, "bare_ionisation_energy_eV": 7.56, "bare_electron_affinity_eV": 4.15}, "fit": "1 cell of ZnAl₂S₄(110) on 3 of GeTe(110), with [1-10] along [1-1-2], in 75.0 Å² and 150 atoms; the film is strained by +3.1% and +3.1% in the plane and −1.6% along its normal", "values": {"valence_offset_eV": -2.68, "conduction_offset_eV": 0.46, "work_of_separation_J_per_m2": 0.49, "shortest_distance_across_A": 2.37, "interface_dipole_eV": 0.34, "alignment": "straddling (type I), with the lower conduction edge in GeTe and the higher valence edge in GeTe"}, "standard_errors": {}, "definitions": {"valence_offset_eV": "The film's valence edge less the substrate's.", "conduction_offset_eV": "The film's conduction edge less the substrate's.", "work_of_separation_J_per_m2": "The energy to part the interface into two relaxed slabs, with the film still strained.", "shortest_distance_across_A": "The shortest distance between an atom of the substrate and one of the film.", "interface_dipole_eV": "How far joining raises the film's levels against the substrate's, from where a common vacuum level puts them."}, "search": ["the learned potential PET-MAD, with D3's dispersion, relaxed 32 placings, and has a work of separation of 0.53 J/m² for this one", "GeTe ends, before relaxing and in one cell of its face, in GeTe, GeTe at 2.1 Å", "ZnAl₂S₄ ends, before relaxing and in one cell of its face, in AlS₂, Zn₂Al₂S₄ at 1.9 Å (the cut goes through a plane of Al₂S₄, and leaves it partly filled, with AlS₂)"], "other_endings": [], "bonding": "shortest distance across 2.37 Å (S–Ge, the film's atom first); contacts within 1.17 times their covalent radii and 0.7 Å of both atoms' shortest: S–Ge 1.3 per nm² at 2.37 Å, Al–Ge 1.3 per nm² at 2.54 Å", "structure": {"cell_A": [[4.204, 5.945, 0.0], [-8.407, 5.945, 0.0], [0.0, 0.0, 57.6]], "symbols": "Ge Te Ge Te Ge Te Ge Te Ge Te Ge Te Ge Te Ge Te Ge Te Ge Te Ge Te Ge Te Ge Te Ge Te Ge Te Ge Te Ge Te Ge Te Ge Te Ge Te Ge Te Ge Te Ge Te Ge Te Ge Te Ge Te Ge Te Ge Te Ge Te Ge Te Ge Te Ge Te Ge Te S Al S Zn Zn Al Al S S S S S S Al Al S S Zn Zn Al Al S S S S S S Al Al S S Zn Zn Al Al S S S S S S Al Al S S Zn Zn Al Al S S S S S S Al Al S S Zn Zn Al Al S S S S S S Al Al S S Zn Zn Al Al S S S S S Al S", "substrate_atoms": 66, "positions_from_the_learned_potential_A": [[-4.2, 6.12, 7.07], [-4.2, 8.83, 6.77], [-2.1, 8.98, 8.66], [-2.1, 5.88, 8.9], [-4.2, 6.14, 11.19], [-4.2, 8.86, 11.1], [-2.1, 8.92, 13.14], [-2.1, 5.94, 13.14], [-4.2, 5.94, 15.24], [-4.2, 8.92, 15.24], [-2.1, 8.92, 17.34], [-2.1, 5.94, 17.34], [-4.2, 5.94, 19.44], [-4.2, 8.92, 19.44], [-2.1, 8.92, 21.55], [-2.1, 5.94, 21.55], [-4.24, 5.77, 23.49], [-4.21, 8.97, 23.56], [-2.1, 8.79, 25.89], [-2.21, 5.96, 25.91], [-4.3, 5.54, 27.54], [-4.1, 8.98, 27.76], [0.0, 0.17, 7.07], [0.0, 2.89, 6.77], [2.11, 3.04, 8.66], [-6.3, 5.88, 8.9], [0.0, 0.19, 11.19], [-0.0, 2.92, 11.1], [-6.31, 8.92, 13.14], [-6.31, 5.94, 13.14], [0.0, 0.0, 15.24], [0.0, 2.97, 15.24], [2.1, 2.97, 17.34], [-6.31, 5.94, 17.34], [0.0, 0.0, 19.44], [0.0, 2.97, 19.44], [2.1, 2.97, 21.55], [-6.31, 5.94, 21.55], [4.07, 5.76, 23.63], [0.0, 3.01, 23.58], [2.07, 2.95, 25.98], [-6.34, 6.01, 25.84], [-4.22, 11.72, 27.73], [-0.06, 2.98, 27.8], [0.0, 6.12, 7.07], [0.0, 8.83, 6.77], [-2.1, 3.04, 8.66], [2.1, 5.88, 8.9], [0.0, 6.14, 11.19], [-0.0, 8.86, 11.1], [-2.1, 2.97, 13.14], [2.1, 5.94, 13.14], [0.0, 5.94, 15.24], [-0.0, 8.92, 15.24], [-2.1, 2.97, 17.34], [2.1, 5.94, 17.34], [0.0, 5.94, 19.44], [-0.0, 8.92, 19.44], [-2.1, 2.97, 21.55], [2.1, 5.94, 21.55], [0.01, 5.74, 23.53], [-4.2, 3.03, 23.52], [-2.07, 2.82, 25.93], [2.19, 5.96, 25.81], [-0.42, 5.65, 28.15], [-0.04, 8.87, 27.83], [-4.46, 11.02, 50.83], [2.3, 6.24, 50.06], [0.35, 7.62, 50.39], [-3.2, 10.13, 49.08], [0.83, 2.82, 48.26], [-0.99, 6.67, 48.62], [-3.41, 3.25, 48.62], [-1.22, 1.97, 48.64], [-5.04, 4.81, 48.93], [0.95, 5.04, 48.64], [-3.0, 7.7, 48.93], [0.16, 7.76, 46.93], [-2.15, 4.93, 47.35], [-4.14, 6.33, 47.38], [2.19, 6.32, 46.91], [-4.26, 10.88, 46.96], [-6.11, 7.73, 46.97], [-1.04, 4.15, 45.37], [-1.17, 8.7, 45.2], [-7.27, 6.3, 45.32], [-5.15, 9.3, 45.33], [-3.3, 7.76, 45.36], [1.26, 4.86, 45.28], [-5.2, 5.07, 45.36], [-0.95, 1.74, 45.27], [-6.17, 7.78, 43.71], [-4.24, 10.87, 43.71], [2.15, 6.35, 43.59], [-4.16, 6.35, 43.59], [-2.14, 4.92, 43.47], [0.13, 7.78, 43.47], [-3.08, 10.05, 41.86], [1.07, 2.65, 41.86], [-1.01, 6.35, 41.86], [-3.11, 3.38, 41.86], [-1.18, 1.84, 41.85], [-5.03, 4.91, 41.85], [1.09, 5.04, 41.86], [-3.09, 7.66, 41.86], [0.13, 7.78, 40.24], [-2.14, 4.92, 40.24], [-4.16, 6.35, 40.12], [2.15, 6.35, 40.12], [-4.24, 10.87, 40.0], [-6.17, 7.78, 40.0], [-0.97, 4.1, 38.38], [-1.03, 8.6, 38.39], [-7.31, 6.35, 38.38], [-5.21, 9.32, 38.38], [-3.28, 7.79, 38.38], [1.28, 4.91, 38.38], [-5.22, 5.04, 38.39], [-0.99, 1.72, 38.39], [-6.17, 7.78, 36.77], [-4.24, 10.87, 36.77], [2.15, 6.35, 36.65], [-4.16, 6.35, 36.65], [-2.14, 4.92, 36.53], [0.13, 7.78, 36.53], [-3.1, 10.07, 34.91], [0.93, 2.75, 35.07], [-0.99, 6.32, 34.93], [-3.07, 3.36, 34.93], [-1.2, 1.82, 34.89], [-5.03, 4.87, 34.92], [1.1, 5.07, 34.87], [-3.06, 7.67, 34.92], [0.15, 7.74, 33.26], [-2.14, 4.92, 33.3], [-4.11, 6.31, 33.24], [2.16, 6.35, 32.97], [-4.23, 10.87, 32.95], [-6.14, 7.75, 33.35], [-0.85, 4.05, 31.49], [-1.25, 8.78, 31.85], [-7.33, 6.64, 31.7], [-5.48, 9.19, 31.67], [-3.35, 7.94, 31.51], [1.34, 4.86, 31.32], [-5.25, 5.06, 31.47], [-0.95, 1.71, 31.36], [-6.18, 7.67, 29.99], [-4.12, 6.43, 29.9], [-2.05, 5.24, 29.8]], "relaxed_positions_A": [[-4.2, 6.12, 7.07], [-4.2, 8.83, 6.77], [-2.1, 8.98, 8.66], [-2.1, 5.88, 8.9], [-4.2, 6.14, 11.19], [-4.2, 8.86, 11.1], [-2.1, 8.92, 13.14], [-2.1, 5.94, 13.14], [-4.2, 5.94, 15.24], [-4.2, 8.92, 15.24], [-2.1, 8.92, 17.34], [-2.1, 5.94, 17.34], [-4.2, 5.94, 19.44], [-4.2, 8.92, 19.44], [-2.1, 8.92, 21.55], [-2.1, 5.94, 21.55], [-4.25, 5.72, 23.48], [-4.21, 8.92, 23.58], [-2.09, 8.77, 25.92], [-2.2, 5.94, 25.9], [-4.32, 5.48, 27.51], [-4.09, 8.98, 27.79], [0.0, 0.17, 7.07], [0.0, 2.89, 6.77], [2.11, 3.04, 8.66], [-6.3, 5.88, 8.9], [0.0, 0.19, 11.19], [-0.0, 2.92, 11.1], [-6.31, 8.92, 13.14], [-6.31, 5.94, 13.14], [0.0, 0.0, 15.24], [0.0, 2.97, 15.24], [2.1, 2.97, 17.34], [-6.31, 5.94, 17.34], [0.0, 0.0, 19.44], [0.0, 2.97, 19.44], [2.1, 2.97, 21.55], [-6.31, 5.94, 21.55], [4.07, 5.72, 23.6], [0.0, 2.99, 23.62], [2.08, 2.93, 26.0], [-6.32, 5.98, 25.79], [-4.2, 11.72, 27.67], [-0.06, 2.96, 27.81], [0.0, 6.12, 7.07], [0.0, 8.83, 6.77], [-2.1, 3.04, 8.66], [2.1, 5.88, 8.9], [0.0, 6.14, 11.19], [-0.0, 8.86, 11.1], [-2.1, 2.97, 13.14], [2.1, 5.94, 13.14], [0.0, 5.94, 15.24], [0.0, 8.92, 15.24], [-2.1, 2.97, 17.34], [2.1, 5.94, 17.34], [0.0, 5.94, 19.44], [0.0, 8.92, 19.44], [-2.1, 2.97, 21.55], [2.1, 5.94, 21.55], [0.01, 5.72, 23.5], [-4.21, 2.98, 23.54], [-2.06, 2.79, 25.93], [2.17, 5.94, 25.78], [-0.41, 5.64, 28.07], [-0.04, 8.82, 27.86], [-4.46, 11.01, 50.83], [2.3, 6.23, 50.06], [0.35, 7.61, 50.39], [-3.2, 10.11, 49.09], [0.83, 2.81, 48.26], [-0.99, 6.65, 48.62], [-3.41, 3.23, 48.63], [-1.22, 1.96, 48.64], [-5.04, 4.79, 48.93], [0.95, 5.02, 48.64], [-3.0, 7.68, 48.93], [0.16, 7.74, 46.93], [-2.15, 4.91, 47.35], [-4.14, 6.32, 47.39], [2.18, 6.31, 46.91], [-4.26, 10.86, 46.97], [-6.11, 7.71, 46.97], [-1.04, 4.13, 45.38], [-1.17, 8.68, 45.2], [-7.27, 6.28, 45.33], [-5.15, 9.28, 45.33], [-3.3, 7.74, 45.36], [1.26, 4.85, 45.28], [-5.2, 5.05, 45.36], [-0.95, 1.72, 45.28], [-6.17, 7.76, 43.71], [-4.24, 10.85, 43.72], [2.15, 6.34, 43.6], [-4.16, 6.33, 43.59], [-2.14, 4.91, 43.47], [0.13, 7.76, 43.47], [-3.08, 10.03, 41.86], [1.07, 2.64, 41.86], [-1.01, 6.33, 41.86], [-3.11, 3.36, 41.86], [-1.18, 1.83, 41.86], [-5.03, 4.89, 41.86], [1.08, 5.02, 41.86], [-3.09, 7.65, 41.86], [0.13, 7.76, 40.24], [-2.14, 4.9, 40.24], [-4.16, 6.34, 40.12], [2.15, 6.33, 40.12], [-4.24, 10.85, 40.0], [-6.17, 7.76, 40.0], [-0.98, 4.09, 38.39], [-1.03, 8.58, 38.39], [-7.31, 6.33, 38.39], [-5.21, 9.3, 38.39], [-3.28, 7.77, 38.39], [1.27, 4.89, 38.39], [-5.22, 5.02, 38.39], [-0.99, 1.7, 38.39], [-6.17, 7.76, 36.77], [-4.24, 10.85, 36.77], [2.15, 6.34, 36.65], [-4.16, 6.33, 36.65], [-2.14, 4.91, 36.53], [0.13, 7.76, 36.53], [-3.1, 10.05, 34.89], [0.94, 2.73, 35.04], [-0.99, 6.31, 34.92], [-3.08, 3.35, 34.91], [-1.21, 1.81, 34.89], [-5.03, 4.86, 34.92], [1.1, 5.06, 34.88], [-3.07, 7.64, 34.92], [0.14, 7.73, 33.25], [-2.13, 4.9, 33.3], [-4.11, 6.29, 33.22], [2.16, 6.34, 32.97], [-4.23, 10.86, 32.94], [-6.15, 7.73, 33.33], [-0.86, 4.05, 31.43], [-1.24, 8.75, 31.78], [-7.32, 6.62, 31.69], [-5.48, 9.17, 31.65], [-3.36, 7.92, 31.5], [1.35, 4.84, 31.33], [-5.24, 5.04, 31.46], [-0.94, 1.71, 31.37], [-6.18, 7.65, 29.97], [-4.12, 6.42, 29.86], [-2.01, 5.33, 29.8]], "largest_force_eV_per_A": 0.037}, "notes_on_the_results": {"warnings": ["ZnAl₂S₄'s bare levels, and so the dipole, are those of its partly filled plane, and may be far from a real surface's. So may the line-up, where the crystals hardly bond."]}, "run_times": ["structure search with the learned potential PET-MAD and D3 (150 atoms): 496 s on 16 vCPUs (AMD EPYC).", "r²SCAN+rVV10 potentials and edges of a bulk crystal in our DFT code, 2 runs (2 to 14 atoms): 3 to 11 s each on 16 vCPUs (AMD EPYC, Intel Xeon).", "HSE06 band edges of a bulk crystal in our DFT code, 2 runs (2 to 14 atoms): 5 to 12 s each on 16 vCPUs (AMD EPYC).", "r²SCAN+rVV10 relaxation of a slab in our DFT code, 3 runs (66 to 150 atoms): 58 to 323 s each on 16 vCPUs (AMD EPYC, Intel Xeon).", "r²SCAN+rVV10 single point of a slab in our DFT code, 3 runs (66 to 150 atoms): 37 to 349 s each on 16 vCPUs (Intel Xeon)."]}